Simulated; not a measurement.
{"property": "nucleation of a metal on a surface: a small cluster, flat against heaped", "metal": "Mg", "atoms": 3, "substrate": "Ru(0001)", "series": ["Mg clusters on Ru(0001), by the number of atoms", "Clusters of 3 atoms on Ru(0001), by the metal", "Clusters of 3 Mg atoms, by the substrate"], "slab": "The slab was cut from the bulk crystal, and its lowest 32 atoms are held. Its cell has 64 atoms.", "method": "Plane-wave PAW DFT, with a dipole correction, a 3×3 k-mesh and 0.15 eV of Gaussian smearing, from which the energies are extrapolated to none. r²SCAN+rVV10 (cutoff 450 eV) chose the structures. RPBE (420 eV) and PBEsol (420 eV) relaxed those again wherever they give a value, with no wider search. Each of these has its own lattice constant, with r²SCAN+rVV10's c/a. In the DFT code each final energy had a search for lower electronic states with collinear spins, which doesn't try every magnetic order. There is no spin–orbit, zero-point or thermal term, and no vibrations were calculated. The free atom is in each method's lowest state, which needn't be the real atom's.", "search": "The learned potentials PET-MAD-S v1.6.0 and PET-OMat-S v1.0.0 (with D3) relaxed 220 random, grown and altered starts, and any that split or came within 4.3 Å of its periodic image was dropped. r²SCAN+rVV10 at 450 eV on a 2×2 k-mesh shifted off Γ began to relax 14 of their low structures, and went on with 11, of which 7 had the full settings. A potential also chose some of the relaxations' steps, but every structure here ends on DFT's own forces (at most 0.06 eV/Å, or 0.08 in the other relaxed methods).", "definitions": "A cluster is heaped if an atom sits on top of others, or stands over 1.2 Å above one and clearly further from the slab, so an upright one counts. Any other is called flat, and can be tilted, puckered or even three-dimensional. Either may be a saddle. One under which a bond of the slab has parted counts apart, as reacted. Reactions, alloying and defects weren't searched for. But for their difference, the energies are of the lower of flat and heaped, and a positive binding is a gain.", "known_errors": "This method missed our own marks against measurements. In r²SCAN+rVV10, dimers' binding on metals had a median error of 47% (0.09 eV; always guessing the measured median gives 34%), too strong in 6 of 14, with the right sign in 10 of 11 changes over 0.1 eV. Lone atoms' binding, nearly all on metals, had a median error of 26% (0.53 eV; always guessing the measured median gives 15%), too strong in 21 of 26, with the right sign in 48 of 62 changes over 0.1 eV. Whether the flat cluster of six is the lower gave the observed wetting in 50 of 59 pairs, and wrongly said 'wets' in 9 and 'does not wet' in 0, while guessing that metals alone are wetted gets 50. No nitride, silica or passivated face was among these. A search of twice the effort from another seed, on 25 random pairs of this sort, ended over 0.1 eV lower for 8 of 129 structures and as much higher for 1 (by at most 1.2 eV, or 11% of that one's binding against free atoms). It found 6 forms that the first hadn't, and missed 3. With a denser mesh (and a metal one layer thicker) or a wider sheet, the binding per atom of 12 clusters of four against free atoms moved by at most 0.09 eV (2%). Heaped less flat moved by at most 0.11 eV (10% of its mean size), but for one case whose new search missed the lowest heap, by 2.0 eV.", "doubts": ["Some of these results are doubtful; see the notes after them."], "note": "Its heaped form is an upright chain, and not a compact mound.", "energies_eV": {"binding per atom, against lone adatoms": {"r²SCAN+rVV10": -0.09, "RPBE": -0.05, "PBEsol": -0.1}, "binding of the last atom, against a lone adatom": {"r²SCAN+rVV10": -0.16, "RPBE": -0.09, "PBEsol": -0.18}, "energy per atom over the bulk metal": {"r²SCAN+rVV10": -0.79, "RPBE": -0.59, "PBEsol": -0.78}, "binding per atom, against free atoms": {"r²SCAN+rVV10": 2.61, "RPBE": 1.92, "PBEsol": 2.5}}, "agreement_on_the_sign": {"binding per atom, against lone adatoms": "all 3 methods agree"}, "changes_of_form": ["Of the heaped structures that r²SCAN+rVV10 followed, 5 became flat and 1 came too near its periodic image. So the one that is given may be barely stable, or a saddle."], "structures_in_r²SCAN+rVV10": {"surface_cell_ang": [[10.79, 0.0], [5.39, 9.34]], "flat": {"shape": "planar", "raised_atoms": 0, "distances_between_neighbours_ang": [3.14, 3.14, 3.14], "each_atom's_nearest_in_the_slab_ang": ["Ru 2.60, Ru 2.76, Ru 2.76", "Ru 2.60, Ru 2.76, Ru 2.76", "Ru 2.60, Ru 2.75, Ru 2.76"], "heights_over_the_clean_slab's_highest_atom_but_H_ang": [2.19, 2.19, 2.19], "largest_move_of_a_slab_atom_but_H_ang": 0.07, "bader_charge_e": 3.41, "atoms'_Hirshfeld_moments_muB": [0.0, 0.0, 0.0], "moment_of_the_cell_muB": 0.0, "work_function_eV": 3.67, "binding_within_the_cluster_lifted_off_and_frozen_eV": 0.61, "binding_of_that_frozen_cluster_to_the_slab_eV": 7.22, "distance_to_its_periodic_image_ang": 7.6, "atoms_from_its_middle_ang": ["Mg 0.00 1.81 0.00", "Mg -1.57 -0.91 0.00", "Mg 1.57 -0.91 0.00"], "nearest_slab_atoms_ang": ["Ru -2.75 -1.59 -2.21", "Ru 0.00 3.18 -2.21", "Ru 2.75 -1.59 -2.21", "Ru 1.38 0.80 -2.16", "Ru -1.38 0.80 -2.16", "Ru 0.00 -1.60 -2.16"]}, "heaped": {"shape": "a line", "raised_atoms": 2, "distances_between_neighbours_ang": [2.97, 3.22], "each_atom's_nearest_in_the_slab_ang": ["Ru 2.70, Ru 2.70, Ru 2.71", "Ru 5.36", "Ru 8.48"], "heights_over_the_clean_slab's_highest_atom_but_H_ang": [2.18, 5.15, 8.37], "largest_move_of_a_slab_atom_but_H_ang": 0.05, "bader_charge_e": 1.26, "atoms'_Hirshfeld_moments_muB": [0.0, 0.0, 0.0], "moment_of_the_cell_muB": 0.0, "work_function_eV": 2.88, "binding_within_the_cluster_lifted_off_and_frozen_eV": 0.21, "binding_of_that_frozen_cluster_to_the_slab_eV": 3.36, "distance_to_its_periodic_image_ang": 10.8, "atoms_from_its_middle_ang": ["Mg 0.06 -0.13 -3.05", "Mg 0.01 0.00 -0.08", "Mg -0.07 0.14 3.14"], "nearest_slab_atoms_ang": ["Ru 1.44 0.67 -5.23", "Ru 0.05 -1.74 -5.23", "Ru -1.33 0.67 -5.23"]}}, "lone_adatom": {"binding_against_the_free_atom_eV": {"r²SCAN+rVV10": 2.7, "RPBE": 1.97, "PBEsol": 2.6}, "in_r²SCAN+rVV10": {"each_atom's_nearest_in_the_slab_ang": ["Ru 2.67, Ru 2.67, Ru 2.67"], "heights_over_the_clean_slab's_highest_atom_but_H_ang": [2.12], "largest_move_of_a_slab_atom_but_H_ang": 0.06, "bader_charge_e": 1.23, "atoms'_Hirshfeld_moments_muB": [0.0], "moment_of_the_cell_muB": 0.0, "work_function_eV": 4.25}}, "free_atom's_unpaired_electrons": {"r²SCAN+rVV10": 0.0, "RPBE": 0.0, "PBEsol": 0.0}, "bulk_metal_cohesive_energy_eV": {"r²SCAN+rVV10": 1.82, "RPBE": 1.33, "PBEsol": 1.72}, "clean_slab_in_r²SCAN+rVV10": {"work_function_eV": 5.15}, "other_runs": "Those of the lone adatom, the clean slab and the other references are in this pair's record of two atoms, and each smaller cluster's in its own.", "notes_on_the_results": {"doubts": ["With 3 Mg, a heaped structure that was about 2.3 eV lower on the rough settings didn't keep that form as it was relaxed further. So the heaped one that is left lies high, and the energies that would rest on it are left out.", "The program questioned the state or energy of the lone adatom in r²SCAN+rVV10 (unconfirmed_nonmagnetic_state), the flat cluster in r²SCAN+rVV10 (unconfirmed_nonmagnetic_state), the heaped cluster in r²SCAN+rVV10 (density_in_vacuum, unconfirmed_nonmagnetic_state), the heaped cluster in RPBE (density_in_vacuum) and the heaped cluster in PBEsol (density_in_vacuum)."]}, "run_times": ["search for a cluster's structures on the learned potential PET-MAD-S v1.6.0 (67 atoms): 314 s on 8 vCPUs (AMD EPYC).", "search for a cluster's structures on the learned potential PET-OMat-S v1.0.0 (67 atoms): 223 s on 8 vCPUs (AMD EPYC).", "r²SCAN+rVV10 points of a first look at a cluster (first steps chosen on PET-MAD-S v1.6.0, corrected to them), in the DFT code, 6 runs (67 atoms): 76 to 331 s each on 8 vCPUs (AMD EPYC, AMD EPYC 9755, Intel Xeon).", "r²SCAN+rVV10 points of a first look at a cluster (first steps chosen on PET-OMat-S v1.0.0, corrected to them), in the DFT code, 8 runs (67 atoms): 59 to 166 s each on 8 vCPUs (AMD EPYC, AMD EPYC 9755, Intel Xeon).", "r²SCAN+rVV10 points that relax a cluster (first steps chosen on PET-OMat-S v1.0.0, corrected to them), in the DFT code, 2 runs (67 atoms): 216 to 691 s each on 8 vCPUs (AMD EPYC, Intel Xeon).", "r²SCAN+rVV10 points that relax a cluster, with the search for lower states (first steps chosen on PET-MAD-S v1.6.0, corrected to them), in the DFT code, 3 runs (67 atoms): 1,135 to 4,050 s each on 16 vCPUs (AMD EPYC, Intel Xeon).", "r²SCAN+rVV10 points that relax a cluster, with the search for lower states (first steps chosen on PET-OMat-S v1.0.0, corrected to them), in the DFT code, 4 runs (67 atoms): 1,920 to 3,668 s each on 16 vCPUs (Intel Xeon).", "r²SCAN+rVV10 points that relax a cluster, with the search for lower states, in the DFT code (67 atoms): 2,160 s on 16 vCPUs (Intel Xeon).", "RPBE points that relax a cluster, with the search for lower states (first steps chosen on PET-MAD-S v1.6.0, corrected to them), in the DFT code, 2 runs (67 atoms): 358 to 614 s each on 16 vCPUs (Intel Xeon).", "PBEsol points that relax a cluster, with the search for lower states (first steps chosen on PET-MAD-S v1.6.0, corrected to them), in the DFT code, 2 runs (67 atoms): 277 to 703 s each on 16 vCPUs (Intel Xeon).", "r²SCAN+rVV10 single points of a cluster lifted off its slab, with the search for lower states, in the DFT code, 2 runs (3 atoms): 38 to 41 s each on 8 vCPUs (AMD EPYC)."]}